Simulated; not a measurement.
{"subject": "Diffusion of H along the coincidence interface of Ir(111) with O-terminated α-quartz SiO2(0001)", "series": ["Solutes and the host's own atoms diffusing along the coincidence interface of Ir(111) with O-terminated α-quartz SiO2(0001), in which the moving element changes", "Diffusion of H along interfaces of Ir (fcc), in which the liner or cap changes"], "method": "Plane-wave PAW r²SCAN, at a cutoff of 570 eV, with no spin–orbit coupling, zero-point energy, tunnelling or entropy. The periodic cell has 146 sites and one defect, 9.8 Å from its images. Its size is fixed, as are the atoms at its second interface, 12.7 Å away through the Ir and 11.2 Å on the other side. The perfect crystal's cell has 108 sites, and meshes that are about as dense. A learned potential proposed the defect's forms and the hops between them, some of several atoms at once, from 4.5 Å into the Ir, where heights are negative, to 1.0 Å beyond the interface. The guest wasn't tried on the sites of the SiO2 or inside that, where it may lie lower. An optimiser of ours then relaxed on r²SCAN's forces the forms that might be lowest, and the forms and saddles of the lowest routes, aiming at 0.03 eV/Å, on 6 k-points and with a Gaussian smearing of 0.25 eV. Those runs had no spin. Hops in which atoms pass from site to site in a ring round the cell were left out. Each relaxed hop was traced from end to end, in steps that move no atom by more than about 0.7 Å, so a short one may have no points but its ends and its top. No frequencies were calculated. Each energy is a single point on 31 k-points, with a search for lower electronic states, extrapolated from a smearing of 0.15 eV. There the program solves a few k-points and interpolates to the rest, and the search's trials take a coarser mesh. The other methods are such single points on r²SCAN's deciding structures, on 31 k-points, scaled to their own volume of Ir: PBEsol (510 eV, lengths × 0.9959) and RPBE (510 eV, lengths × 1.011). Lengths, charges and moments are r²SCAN's. A route is a chain of hops that carries H on without end, at least partly along the named direction, and its migration barrier is its highest point over that defect's lowest form. Each activation energy counts from the lowest state in its own cell, so where the interface binds the mover it can have a higher one than the crystal and still carry more. An activation energy adds the cost of forming that defect from the lowest state of H in the same cell, with the host's atoms taken from or given to the perfect crystal. H was made to travel only as an interstitial.", "known_errors": "In random cases without a gap, a second search, twice as hard and on another potential, changed the easiest direction's value by 0.03 eV on average (2% of the mean value), and by over 0.1 eV in 4 of 32, and the other direction's by 0.02 eV on average (1% of the mean value), and by over 0.1 eV in 3 of 32. In tests, mostly of metals' grain boundaries, a new search in a cell of about twice the area changed the easiest direction's value by 0.15 eV on average (8% of the mean value), and by over 0.1 eV in 7 of 12, and the other direction's by 0.13 eV on average (6% of the mean value), and by over 0.1 eV in 3 of 11. One ordered boundary or interface at 0 K isn't a real one, which is more disordered and has many routes.", "lab_check": "This sort missed its lab check, of activation energies along wires' interfaces. Differences between liners or caps were off by 0.39 eV, or 128% of their measured size. Real liners and caps are often amorphous, and ours are crystals.", "clean_interface": {"method": "r²SCAN", "surface_cells_of_wire_and_partner": [13, 4], "angle_between_their_shortest_lattice_vectors_deg": 13.9, "wire_strain_percent": 0, "partner_principal_strains_percent": [-0.4, -0.4], "wire_thickness_A": 12.7, "partner_thickness_A": 11.1, "wire_atoms_in_a_full_layer": 13, "wire_atoms_added_at_the_interface": 0, "wires_outer_layers": [{"atoms": 13, "spacing_from_the_partners_first_layer_A": 1.86}], "pairs_across_the_interface": {"Ir-O": {"shortest_A": 1.94, "within_2.48_A": {"pairs_per_nm2": 14.4, "mean_A": 2.1}}, "Ir-Si": {"shortest_A": 3.01, "within_3.02_A": {"pairs_per_nm2": 1.2, "mean_A": 3.01}}}, "work_of_parting_one_layer_within_the_wire_J_m2": 5.17, "partner": "Every layer of it has distorted, by 0.25 to 0.74 Å.", "found_by": "learned potentials' searches over translations and the number of the wire's atoms, with the lowest forms relaxed in r²SCAN. The orientation and termination were chosen, and the interface was kept sharp."}, "doubts": ["Some of these results are doubtful; see the notes after them."], "in_the_perfect_crystal": [{"defect": "H on a site", "searched": {"PET-MAD": {"starts": 5, "forms": 1}, "r²SCAN": {"forms": 1}}, "forms": [{"form": "A", "H": {"neighbours_A": {"Ir": [1.84, 1.84, 1.84]}, "next_atom_beyond_those_A": 2.98, "Voronoi_volume_A3": 12.5, "from_the_nearest_Ir_site_A": 1.27, "Bader_charge_e": -0.08}, "over_the_lowest_form_eV": {"r²SCAN": 0.0}}], "lowest_form_over_the_lowest_state_of_H_here_eV": {"r²SCAN": 0.68, "PBEsol": 0.99, "RPBE": 0.7}}, {"defect": "H as an interstitial", "searched": {"PET-MAD": {"starts": 23, "forms": 2, "paths": 8}, "r²SCAN": {"forms": 2, "paths": 1}}, "forms": [{"form": "A", "H": {"neighbours_A": {"Ir": [1.95, 1.96, 1.96, 1.98, 1.98, 1.98]}, "next_atom_beyond_those_A": 3.32, "Voronoi_volume_A3": 7.6, "Bader_charge_e": -0.02}, "over_the_lowest_form_eV": {"r²SCAN": 0.0}}, {"form": "B", "H": {"neighbours_A": {"Ir": [1.77, 1.77, 1.77, 1.77]}, "next_atom_beyond_those_A": 3.19, "Voronoi_volume_A3": 8.7, "Bader_charge_e": -0.19}, "over_the_lowest_form_eV": {"r²SCAN": 0.16}}], "lowest_form_over_the_lowest_state_of_H_here_eV": {"r²SCAN": 0.0, "PBEsol": 0.0, "RPBE": 0.0}, "main_hops": [{"hop": 1, "between_forms": ["A", "B"], "atoms_that_move_A": [["H", 1.65]], "H_at_the_top": {"neighbours_A": {"Ir": [1.69, 1.7, 1.7]}, "next_atom_beyond_those_A": 2.22, "Voronoi_volume_A3": 8.5, "Bader_charge_e": -0.14}, "top_over_its_two_ends_eV": {"r²SCAN": [0.3, 0.14]}, "top_over_the_lowest_form_eV": {"r²SCAN": 0.3}}], "lowest_route_in_any_direction": {"hops_in_a_repeat": 2, "repeat_A": 2.72, "highest_hop": 1, "migration_barrier_eV": {"r²SCAN": 0.3, "PBEsol": 0.43, "RPBE": 0.31}}}], "at_the_interface": [{"defect": "H on a site", "searched": {"PET-MAD": {"starts": 42, "forms": 29}, "r²SCAN": {"forms": 2}}, "forms": [{"form": "A", "H": {"height_A": 1.01, "neighbours_A": {"O": [0.99]}, "next_atom_beyond_those_A": 1.72, "Voronoi_volume_A3": 14.0, "from_the_nearest_Ir_site_A": 2.26, "Bader_charge_e": 0.67}, "over_the_lowest_form_eV": {"r²SCAN": 0.0}}], "lowest_form_over_the_lowest_state_of_H_here_eV": {"r²SCAN": 0.71, "PBEsol": 0.77, "RPBE": 0.35}}, {"defect": "H as an interstitial", "searched": {"PET-MAD": {"starts": 223, "forms": 93, "paths": 110}, "r²SCAN": {"forms": 16, "paths": 7, "further_tops_looked_at": 9}}, "forms": [{"form": "A", "H": {"height_A": 1.39, "neighbours_A": {"O": [1.02, 1.55]}, "next_atom_beyond_those_A": 2.46, "Voronoi_volume_A3": 11.1, "Bader_charge_e": 0.68}, "over_the_lowest_form_eV": {"r²SCAN": 0.0}}, {"form": "B", "H": {"height_A": 1.3, "neighbours_A": {"O": [1.04, 1.45]}, "next_atom_beyond_those_A": 2.38, "Voronoi_volume_A3": 11.1, "Bader_charge_e": 0.67}, "atoms_between_sites": ["H", "O"], "host_atoms_well_off_their_sites": 1, "over_the_lowest_form_eV": {"r²SCAN": 0.21}}, {"form": "C", "H": {"height_A": 1.27, "neighbours_A": {"O": [1.08, 1.34]}, "next_atom_beyond_those_A": 2.3, "Voronoi_volume_A3": 9.7, "Bader_charge_e": 0.65}, "over_the_lowest_form_eV": {"r²SCAN": 0.21}}, {"form": "D", "H": {"height_A": 1.3, "neighbours_A": {"O": [1.02, 1.55]}, "next_atom_beyond_those_A": 2.35, "Voronoi_volume_A3": 10.9, "Bader_charge_e": 0.67}, "atoms_between_sites": ["H", "O"], "host_atoms_well_off_their_sites": 1, "over_the_lowest_form_eV": {"r²SCAN": 0.32}}, {"form": "E", "H": {"height_A": 1.35, "neighbours_A": {"O": [1.06, 1.37]}, "next_atom_beyond_those_A": 2.56, "Voronoi_volume_A3": 10.8, "Bader_charge_e": 0.68}, "atoms_between_sites": ["H", "O", "O", "O"], "host_atoms_well_off_their_sites": 2, "over_the_lowest_form_eV": {"r²SCAN": 0.37}}, {"form": "F", "H": {"height_A": 1.27, "neighbours_A": {"O": [1.03, 1.45]}, "next_atom_beyond_those_A": 2.43, "Voronoi_volume_A3": 11.3, "Bader_charge_e": 0.68}, "atoms_between_sites": ["H", "O"], "host_atoms_well_off_their_sites": 1, "over_the_lowest_form_eV": {"r²SCAN": 0.7}}], "lowest_form_over_the_lowest_state_of_H_here_eV": {"r²SCAN": 0.0, "PBEsol": 0.0, "RPBE": 0.0}, "main_hops": [{"hop": 1, "between_forms": ["B", "C"], "atoms_that_move_A": [["H", 2.1]], "H_at_the_top": {"height_A": 1.59, "neighbours_A": {"O": [0.97]}, "next_atom_beyond_those_A": 2.22, "Voronoi_volume_A3": 11.2, "Bader_charge_e": 0.65}, "top_over_its_two_ends_eV": {"r²SCAN": [0.32, 0.32]}, "top_over_the_lowest_form_eV": {"r²SCAN": 0.53}}, {"hop": 2, "between_forms": ["E", "B"], "atoms_that_move_A": [["H", 1.9], ["O", 0.97], ["O", 0.91]], "H_at_the_top": {"height_A": 1.34, "neighbours_A": {"O": [0.98]}, "next_atom_beyond_those_A": 1.94, "Voronoi_volume_A3": 10.5, "Bader_charge_e": 0.68}, "top_over_its_two_ends_eV": {"r²SCAN": [0.27, 0.43]}, "top_over_the_lowest_form_eV": {"r²SCAN": 0.63}}, {"hop": 3, "between_forms": ["F", "D"], "atoms_that_move_A": [["H", 1.51], ["O", 0.92]], "H_at_the_top": {"height_A": 1.24, "neighbours_A": {"O": [1.0]}, "next_atom_beyond_those_A": 1.6, "Voronoi_volume_A3": 12.0, "Bader_charge_e": 0.67}, "top_over_its_two_ends_eV": {"r²SCAN": [0.03, 0.41]}, "top_over_the_lowest_form_eV": {"r²SCAN": 0.73}}, {"hop": 4, "between_forms": ["E", "F"], "atoms_that_move_A": [["O", 1.51], ["H", 1.51], ["O", 1.43], ["O", 0.96], ["O", 0.87], ["O", 0.84]], "H_at_the_top": {"height_A": 1.43, "neighbours_A": {"O": [0.97]}, "next_atom_beyond_those_A": 1.84, "Voronoi_volume_A3": 12.7, "Bader_charge_e": 0.66}, "top_over_its_two_ends_eV": {"r²SCAN": [0.4, 0.07]}, "top_over_the_lowest_form_eV": {"r²SCAN": 0.77}}], "lowest_route_along_[-101]": {"hops_in_a_repeat": 7, "repeat_A": {"[-101]": 9.52, "[1-21]": 2.36}, "highest_hop": 4, "migration_barrier_eV": {"r²SCAN": 0.77, "PBEsol": 0.81, "RPBE": 0.6}}, "lowest_route_along_[1-21]": {"hops_in_a_repeat": 7, "repeat_A": {"[-101]": 9.52, "[1-21]": 2.36}, "highest_hop": 4, "migration_barrier_eV": {"r²SCAN": 0.77, "PBEsol": 0.81, "RPBE": 0.6}}}], "result": {"in the perfect crystal": {"carried_in_r²SCAN_by": "H as an interstitial", "activation_energy_eV": {"r²SCAN": 0.3, "PBEsol": 0.43, "RPBE": 0.31}}, "along [-101]": {"carried_in_r²SCAN_by": "H as an interstitial", "activation_energy_eV": {"r²SCAN": 0.77, "PBEsol": 0.81, "RPBE": 0.6}}, "along [1-21]": {"carried_in_r²SCAN_by": "H as an interstitial", "activation_energy_eV": {"r²SCAN": 0.77, "PBEsol": 0.81, "RPBE": 0.6}}, "segregation_energy_eV_negative_if_bound": {"r²SCAN": -2.37, "PBEsol": -2.14, "RPBE": -2.08}, "easiest_top_over_the_lowest_state_in_the_perfect_crystal_eV": {"r²SCAN": -1.6, "PBEsol": -1.33, "RPBE": -1.48}, "easiest_direction_less_the_perfect_crystal_eV": {"r²SCAN": 0.47, "PBEsol": 0.38, "RPBE": 0.29}, "agreement": "The methods agree on the sign. In r²SCAN, PBEsol and RPBE the activation energy is higher along the interface. They span 0.18 eV, or 38% of the largest.", "with_the_segregation_energy_counted": {"about": "That difference plus the segregation energy is the change in the activation energy of the flux of H, while it's dilute and in equilibrium with the perfect crystal. A strongly bound one soon fills its sites, and then gains less.", "easiest_direction_less_the_perfect_crystal_eV": {"r²SCAN": -1.9, "PBEsol": -1.76, "RPBE": -1.79}, "agreement": "The methods agree on the sign. In r²SCAN, PBEsol and RPBE that flux has a lower activation energy along the interface. They span 0.14 eV, or 7% of the largest."}, "log10_rates": {"about": "The common logarithm of (kT/h) exp(−E/kT), per second, with that activation energy as E. The prefactor is assumed, and entropies and correlation are left out, so it may be off by a few powers of ten.", "at_100_C": {"easiest direction": {"r²SCAN": 2.5, "PBEsol": 2.0, "RPBE": 4.8, "spread": 2.8}, "perfect crystal": {"r²SCAN": 8.8, "PBEsol": 7.1, "RPBE": 8.7, "spread": 1.7}}, "at_400_C": {"easiest direction": {"r²SCAN": 7.4, "PBEsol": 7.1, "RPBE": 8.7, "spread": 1.6}, "perfect crystal": {"r²SCAN": 10.9, "PBEsol": 9.9, "RPBE": 10.8, "spread": 1.0}}}}, "structures": {"of": "H as an interstitial, at the interface, relaxed in r²SCAN", "cell_A": [[9.5154, 2.3545, 0.0], [-6.7967, 7.0634, 0.0], [0.8996, 0.0481, 23.8872]], "interface_at_z_A": 11.94, "symbols": "Ir Ir Ir Ir Ir Ir Ir Ir Ir Ir Ir Ir Ir Si Si Si Si O O O O O O O O Ir Ir Ir Ir Ir Ir Ir Ir Ir Ir Ir Ir Ir Ir Ir Ir Ir Ir Ir Ir Ir Ir Ir Ir Ir Ir Ir Ir Ir Ir Ir Ir Ir Ir Ir Ir Ir Ir Ir Ir Ir Ir Ir Ir Ir Ir Ir Ir Ir Ir Ir Ir Ir Ir Ir Ir Ir Ir Ir Ir Ir Ir Ir Ir Ir O O O O O O O O Si Si Si Si O O O O O O O O Si Si Si Si O O O O O O O O Si Si Si Si O O O O O O O O Si Si Si Si O O O O O O O O H", "lowest_form_A": [[-5.23, 6.78, 23.82], [-0.68, 2.0, 0.01], [-2.09, 4.31, 0.05], [-2.53, 6.75, 23.87], [1.99, 2.03, 0.01], [0.62, 4.4, 0.06], [-0.79, 6.67, 0.04], [4.71, 2.02, 0.02], [4.2, 4.46, 23.78], [2.86, 6.81, 23.87], [7.37, 2.01, 0.01], [6.94, 4.45, 23.86], [4.71, 6.74, 0.04], [6.92, 3.02, 21.11], [3.66, 5.94, 20.97], [1.98, 1.24, 21.06], [-1.11, 5.53, 21.12], [6.95, 1.86, 22.28], [3.87, 4.54, 21.79], [-5.1, 6.9, 21.82], [-1.07, 4.18, 21.99], [-1.36, 6.79, 22.16], [1.69, 2.42, 22.22], [2.85, 6.95, 21.95], [6.92, 4.42, 21.89], [-4.82, 5.97, 2.14], [0.63, 1.23, 2.19], [-0.74, 3.59, 2.2], [-2.11, 5.93, 2.21], [3.34, 1.25, 2.14], [2.0, 3.61, 2.18], [0.62, 5.97, 2.13], [-0.74, 8.3, 2.23], [4.69, 3.61, 2.12], [3.33, 5.96, 2.15], [1.99, 8.32, 2.12], [7.42, 3.61, 2.12], [6.04, 5.94, 2.17], [-3.46, 5.17, 4.39], [-4.82, 7.51, 4.37], [0.63, 2.8, 4.4], [-0.74, 5.15, 4.38], [-2.1, 7.51, 4.41], [3.34, 2.8, 4.38], [1.98, 5.16, 4.39], [0.62, 7.51, 4.38], [6.06, 2.8, 4.39], [4.69, 5.15, 4.39], [3.34, 7.5, 4.4], [8.78, 2.81, 4.37], [-2.1, 2.8, 4.37], [-2.1, 4.36, 6.63], [-3.45, 6.73, 6.62], [1.98, 2.02, 6.62], [0.62, 4.38, 6.61], [-0.73, 6.74, 6.61], [4.7, 2.02, 6.61], [3.34, 4.38, 6.62], [1.98, 6.72, 6.62], [7.41, 2.02, 6.62], [6.05, 4.38, 6.59], [4.7, 6.73, 6.61], [-6.18, 6.73, 6.6], [-0.75, 2.02, 6.62], [-0.77, 3.58, 8.82], [-2.11, 5.95, 8.85], [3.32, 1.22, 8.86], [1.95, 3.58, 8.86], [0.62, 5.94, 8.83], [-0.74, 8.27, 8.86], [4.69, 3.57, 8.82], [3.34, 5.91, 8.87], [1.97, 8.26, 8.84], [7.42, 3.58, 8.82], [6.09, 5.94, 8.83], [-4.83, 5.95, 8.77], [0.61, 1.24, 8.78], [0.55, 2.84, 10.98], [-0.78, 5.19, 10.96], [-2.1, 7.54, 11.06], [3.33, 2.82, 10.99], [2.0, 5.14, 11.02], [0.62, 7.49, 11.05], [6.08, 2.79, 10.94], [4.76, 5.13, 10.98], [3.38, 7.49, 10.96], [8.77, 2.76, 10.94], [-2.1, 2.86, 11.26], [-3.49, 5.25, 10.97], [1.91, 0.5, 10.96], [-2.19, 7.68, 13.04], [2.01, 5.05, 13.03], [0.32, 0.24, 12.69], [5.96, 5.23, 12.81], [0.74, 7.42, 13.03], [3.31, 2.9, 13.08], [4.87, 7.62, 12.72], [-0.58, 2.71, 12.81], [1.05, 6.08, 13.86], [4.32, 1.9, 13.94], [5.5, 6.52, 13.76], [-0.19, 1.39, 13.73], [5.61, 2.79, 14.34], [1.84, 6.46, 15.22], [1.06, 1.81, 14.64], [-2.85, 4.88, 14.61], [-0.3, 5.28, 14.28], [3.58, 1.47, 15.3], [4.39, 5.91, 14.74], [8.15, 3.17, 14.66], [6.77, 2.9, 15.45], [3.22, 5.92, 15.85], [2.06, 1.27, 15.79], [-1.44, 5.11, 15.4], [6.78, 1.56, 16.33], [3.01, 4.41, 16.38], [-5.01, 6.79, 16.13], [-1.22, 3.78, 16.29], [-1.42, 6.37, 16.41], [1.82, 2.16, 17.1], [3.6, 6.88, 17.07], [6.54, 4.17, 16.44], [-0.64, 7.49, 17.3], [2.42, 3.56, 17.63], [4.0, 8.38, 17.48], [7.42, 5.22, 17.31], [-1.74, 8.11, 18.33], [1.22, 4.36, 18.34], [2.74, 9.18, 18.08], [6.4, 6.09, 18.19], [0.61, 6.88, 18.13], [3.63, 3.25, 18.65], [-4.36, 5.98, 18.6], [-1.07, 2.13, 18.29], [1.22, 5.77, 19.14], [4.45, 2.08, 19.41], [-3.53, 4.8, 19.33], [9.19, 3.32, 19.1], [5.65, 2.82, 20.17], [2.76, 5.96, 19.61], [0.99, 1.54, 19.82], [-2.22, 5.48, 19.96], [0.33, 5.75, 20.46], [3.48, 1.35, 20.48], [5.12, 6.47, 20.51], [8.23, 2.73, 20.24], [2.82, 3.76, 13.33]], "top_of_the_easiest_route_A": [[-5.23, 6.78, 23.82], [-0.68, 2.0, 0.01], [-2.09, 4.31, 0.05], [-2.53, 6.75, 23.87], [1.99, 2.03, 0.01], [0.62, 4.4, 0.06], [-0.79, 6.67, 0.04], [4.71, 2.02, 0.02], [4.2, 4.46, 23.78], [2.86, 6.81, 23.87], [7.37, 2.01, 0.01], [6.94, 4.45, 23.86], [4.71, 6.74, 0.04], [6.92, 3.02, 21.11], [3.66, 5.94, 20.97], [1.98, 1.24, 21.06], [-1.11, 5.53, 21.12], [6.95, 1.86, 22.28], [3.87, 4.54, 21.79], [-5.1, 6.9, 21.82], [-1.07, 4.18, 21.99], [-1.36, 6.79, 22.16], [1.69, 2.42, 22.22], [2.85, 6.95, 21.95], [6.92, 4.42, 21.89], [-4.82, 5.97, 2.14], [0.62, 1.24, 2.19], [-0.74, 3.59, 2.2], [-2.11, 5.93, 2.21], [3.33, 1.26, 2.14], [2.0, 3.61, 2.18], [0.62, 5.97, 2.13], [-0.74, 8.3, 2.23], [4.68, 3.61, 2.12], [3.33, 5.96, 2.15], [1.99, 8.32, 2.12], [7.42, 3.61, 2.12], [6.04, 5.94, 2.18], [-3.47, 5.18, 4.39], [-4.83, 7.51, 4.37], [0.62, 2.81, 4.4], [-0.75, 5.16, 4.38], [-2.1, 7.52, 4.41], [3.33, 2.81, 4.37], [1.98, 5.17, 4.38], [0.62, 7.52, 4.37], [6.05, 2.81, 4.39], [4.68, 5.16, 4.39], [3.33, 7.51, 4.39], [8.77, 2.81, 4.37], [-2.11, 2.81, 4.37], [-2.11, 4.38, 6.62], [-3.47, 6.74, 6.62], [1.97, 2.03, 6.62], [0.61, 4.39, 6.61], [-0.76, 6.75, 6.62], [4.68, 2.04, 6.61], [3.33, 4.38, 6.61], [1.96, 6.73, 6.61], [7.4, 2.03, 6.61], [6.04, 4.39, 6.59], [4.68, 6.74, 6.61], [-6.19, 6.74, 6.59], [-0.76, 2.03, 6.62], [-0.77, 3.6, 8.82], [-2.12, 5.97, 8.83], [3.31, 1.25, 8.89], [1.95, 3.59, 8.88], [0.61, 5.95, 8.83], [-0.76, 8.29, 8.86], [4.66, 3.58, 8.83], [3.32, 5.91, 8.86], [1.95, 8.28, 8.82], [7.41, 3.59, 8.82], [6.05, 5.95, 8.8], [-4.85, 5.97, 8.77], [0.6, 1.26, 8.78], [0.52, 2.85, 11.01], [-0.8, 5.18, 10.95], [-2.11, 7.54, 11.07], [3.34, 2.82, 11.04], [1.97, 5.16, 11.01], [0.6, 7.53, 11.05], [6.07, 2.82, 10.95], [4.73, 5.18, 10.99], [3.33, 7.5, 10.92], [8.76, 2.79, 10.95], [-2.15, 2.88, 11.01], [-3.5, 5.25, 10.93], [1.9, 0.51, 10.97], [-2.15, 7.58, 13.05], [2.0, 5.17, 12.95], [0.46, 0.25, 12.71], [5.94, 5.33, 12.79], [0.73, 7.51, 13.03], [3.37, 2.82, 12.99], [4.71, 7.58, 13.03], [-0.4, 2.74, 12.86], [1.08, 6.15, 13.84], [4.36, 1.89, 13.87], [5.54, 6.44, 13.91], [-0.08, 1.42, 13.76], [5.68, 2.74, 14.27], [1.96, 6.53, 15.15], [1.13, 1.77, 14.73], [-2.79, 4.86, 14.64], [-0.24, 5.35, 14.33], [3.66, 1.47, 15.28], [4.52, 5.77, 14.94], [8.22, 3.15, 14.62], [6.83, 2.88, 15.4], [3.23, 5.89, 15.9], [2.17, 1.25, 15.83], [-1.39, 5.12, 15.43], [6.82, 1.55, 16.32], [2.91, 4.42, 16.44], [-4.91, 6.75, 16.15], [-1.16, 3.78, 16.31], [-1.41, 6.38, 16.44], [1.91, 2.1, 17.18], [3.59, 6.89, 17.11], [6.6, 4.16, 16.39], [-0.62, 7.51, 17.3], [2.4, 3.54, 17.7], [4.02, 8.38, 17.49], [7.44, 5.21, 17.29], [-1.71, 8.14, 18.32], [1.18, 4.31, 18.42], [2.76, 9.21, 18.05], [6.39, 6.08, 18.16], [0.62, 6.86, 18.12], [3.64, 3.29, 18.69], [-4.36, 5.98, 18.63], [-1.07, 2.13, 18.3], [1.22, 5.76, 19.15], [4.45, 2.1, 19.41], [-3.52, 4.78, 19.32], [9.19, 3.32, 19.1], [5.64, 2.82, 20.2], [2.75, 5.95, 19.62], [0.98, 1.54, 19.84], [-2.2, 5.45, 19.95], [0.33, 5.78, 20.48], [3.48, 1.34, 20.47], [5.13, 6.45, 20.5], [8.22, 2.71, 20.22], [1.62, -1.01, 13.38]]}, "notes_on_the_results": {"doubts": ["For H on a site, at the interface: the host can rebuild around it into a structure that is 0.27 eV lower in r²SCAN, at the relaxations' settings. That was set aside, so its forms here are only metastable."]}, "run_times": ["search for forms and paths on the learned potential PET-MAD, 16 runs (108 to 147 atoms): 1 to 887 s each on 8 vCPUs (AMD EPYC, AMD EPYC 9755, Intel Xeon).", "search for forms and paths on the learned potential PET-MAD, 3 runs (146 to 147 atoms): 26 to 5,421 s each on 16 vCPUs (AMD EPYC, AMD EPYC 9755).", "r²SCAN relaxations of forms, paths and saddles in the DFT code, 26 runs (146 to 147 atoms): 277 to 3,468 s each on 16 vCPUs (AMD EPYC, AMD EPYC 9755, Intel Xeon).", "force constants on the learned potential PET-MAD, from which DFT's optimiser starts, 2 runs (146 atoms): 60 to 66 s each on 8 vCPUs (AMD EPYC 9755).", "r²SCAN relaxations of forms, paths and saddles in the DFT code, 2 runs (146 atoms): 17 to 55 s each on one H100.", "r²SCAN single point, with a search for lower electronic states, in the DFT code, 2 runs (146 to 147 atoms): 50 to 54 s each on one H100.", "PBEsol stresses of the perfect crystal, for its lattice, in the DFT code (1 atoms): 5 s on 16 vCPUs (AMD EPYC).", "PBEsol single point, with a search for lower electronic states, in the DFT code, 3 runs (108 to 147 atoms): 23 to 25 s each on one H100.", "RPBE stresses of the perfect crystal, for its lattice, in the DFT code (1 atoms): 5 s on 16 vCPUs (AMD EPYC).", "RPBE single point, with a search for lower electronic states, in the DFT code, 3 runs (108 to 147 atoms): 24 to 29 s each on one H100.", "r²SCAN single point, with a search for lower electronic states, in the DFT code, 13 runs (108 to 147 atoms): 322 to 2,285 s each on 16 vCPUs (AMD EPYC, Intel Xeon).", "PBEsol single point, with a search for lower electronic states, in the DFT code, 4 runs (109 to 147 atoms): 149 to 491 s each on 16 vCPUs (Intel Xeon, Intel Xeon 6975P-C).", "RPBE single point, with a search for lower electronic states, in the DFT code, 4 runs (109 to 147 atoms): 171 to 934 s each on 16 vCPUs (Intel Xeon, Intel Xeon 6975P-C).", "r²SCAN single point, with a search for lower electronic states, in the DFT code, 2 runs (108 to 146 atoms): 48 to 49 s each on one H200.", "PBEsol single point, with a search for lower electronic states, in the DFT code, 2 runs (108 to 146 atoms): 22 s each on one H200.", "RPBE single point, with a search for lower electronic states, in the DFT code, 2 runs (108 to 146 atoms): 22 to 29 s each on one H200.", "r²SCAN relaxations of forms, paths and saddles in the DFT code, 4 runs (108 to 109 atoms): 270 to 556 s each on 8 vCPUs (AMD EPYC, Intel Xeon)."]}